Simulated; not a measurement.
{"formula": "La4Rh7As6", "space_group": "Im-3m", "property": "plasma frequency and Fermi velocity", "method": {"name": "r²SCAN", "program": "The DFT code and BoltzTraP2 26.3.1", "known_error": "In our tests on 28 metals, its plasma frequencies missed the measured ones by 13% in the median and were mostly too high, most of all in the magnets Fe and FeSn, at 1.7 and 2.6 times the measured."}, "notes": ["BoltzTraP2 interpolated the bands from 195 irreducible k-points. The sums over the Fermi surface are at 300 K, without spin–orbit coupling. The plasma frequency is Drude's, unscreened. All electrons are taken to have one mean free path λ, which isn't calculated. Correlations that make electrons heavier are left out."], "structure": {"cell": {"a": 8.622}, "sites": [["La", "8c", 0.25, 0.25, 0.25], ["Rh", "2a", 0, 0, 0], ["Rh", "12d", 0.25, 0, 0.5], ["As", "12e", 0.3279, 0, 0]], "relaxed_in": "r²SCAN", "starting_structure": "a guess, made by putting other elements into a known structure and scaling its cell"}, "values": {"plasma_frequency_eV": 2.34, "rms_fermi_velocity_1e5_m_per_s": 2.65, "resistivity_times_mean_free_path_1e-16_ohm_m2": 25.0}, "ground_state": {"method": "r²SCAN", "program": "dft", "energy_above_hull_meV_per_atom": 93, "magnetic_order": "none"}, "notes_on_the_results": {"notes": ["On their own k-mesh, these sums have 0.56 states per eV and atom at the Fermi level."]}, "run_times": {"this_property": ["r²SCAN single point with band energies (17 atoms, 6×6×6 k-mesh, bands at 20 k-points): 41 s on 4 vCPUs (Intel Xeon).", "r²SCAN single point with band energies, 6 runs (17 atoms, 6×6×6 k-mesh): from 16 s (bands at 35 k-points) to 57 s (bands at 320 k-points) on 16 vCPUs (Intel Xeon), summing to 3.7 min.", "BoltzTraP2, band interpolation and Boltzmann transport, 4 runs (17 atoms, 6 bands): from 3 s (20 irreducible k-points) to 3 s (195 irreducible k-points) on 4 vCPUs (AMD EPYC), summing to 12 s.", "Together these used 62 vCPU-minutes."]}}